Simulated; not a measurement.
{"material": "amorphous As₅₃Te₂₉.₆Se₁₇.₄", "family": "chalcogenide glasses", "design": {"Ge": 0, "As": 53, "Sb": 0, "Si": 0, "Ga": 0, "chalcogens": {"Te": 63, "Se": 37}}, "nominal_atomic_percent": {"As": 53, "Te": 29.61, "Se": 17.39}, "method": "One small cell of this glass, which a learned potential quenched from the melt. r²SCAN-D3 in the DFT code relaxed the atoms without spin, in a cell whose volume the potential had set, and HSE06 was run on the result. A gap lies between a cell's highest filled and lowest empty levels at Γ. The gap without tail states leaves about four orbitals per hundred atoms out of each band. The formation energy is from the elements' crystals, with no correction. The quench is many orders of magnitude faster than any real melt's, and the glass has no hydrogen or pores, so a deposited film may be denser or lighter. This composition may crystallise or unmix when it is really melted. In tests r²SCAN-D3 lowered the potential's resting cells by 20 to 75 meV/atom, so the potential's structures are approximate.", "check_against_measurements": "None of these values has been checked against measurements.", "atoms_in_the_cell": {"As": 42, "Se": 14, "Te": 24}, "shows_crystalline_order": false, "formation_energy_ev_per_atom": 0.084, "r2scan_gap_ev": 0.337, "r2scan_gap_without_tail_states_ev": 1.091, "hse06_gap_ev": 0.514, "hse06_gap_without_tail_states_ev": 1.454, "relaxation": {"converged": true, "steps": 21, "energy_change_ev": -2.545, "largest_force_left_ev_per_angstrom": 0.047}, "structure_from_the_learned_potential": {"cubic_cell_side_angstrom": 13.523, "positions_angstrom": {"As": [[5.259, 0.495, 0.132], [12.13, 2.146, 8.063], [10.826, 1.944, 0.116], [8.007, 6.29, 9.949], [13.275, 3.945, 9.384], [4.288, 8.599, 6.586], [10.75, 5.815, 0.169], [9.876, 3.215, 8.271], [3.282, 4.139, 7.326], [1.641, 9.154, 4.803], [2.568, 9.699, 8.042], [12.271, 8.749, 0.58], [4.131, 11.522, 8.622], [0.547, 12.089, 10.009], [1.13, 10.588, 2.808], [8.121, 4.833, 1.989], [4.555, 12.381, 6.33], [8.876, 0.392, 0.252], [5.331, 1.8, 11.524], [1.842, 1.604, 12.262], [0.052, 13.275, 12.196], [12.894, 9.377, 5.773], [5.775, 8.546, 12.145], [11.78, 1.272, 11.424], [2.244, 5.107, 1.285], [13.104, 5.409, 7.382], [1.787, 6.494, 9.943], [3.103, 8.619, 10.167], [5.693, 6.852, 9.089], [2.6, 13.377, 9.345], [1.966, 6.222, 7.449], [9.928, 13.235, 10.853], [9.468, 7.076, 4.499], [3.163, 5.971, 3.544], [8.581, 1.624, 9.973], [8.619, 12.767, 7.271], [10.368, 12.073, 1.155], [8.51, 1.015, 2.691], [10.181, 8.588, 7.734], [4.893, 11.788, 12.617], [1.862, 12.141, 6.04], [4.633, 8.232, 0.83]], "Se": [[1.017, 6.989, 3.968], [6.231, 8.931, 7.959], [12.755, 3.289, 6.049], [13.03, 11.574, 6.674], [1.766, 0.714, 7.246], [10.13, 7.889, 1.239], [10.611, 12.56, 8.642], [0.467, 3.325, 12.987], [12.507, 6.93, 12.463], [4.749, 10.402, 5.037], [9.287, 6.519, 6.865], [2.932, 0.784, 0.777], [9.901, 11.641, 5.516], [1.582, 12.782, 3.744]], "Te": [[3.667, 4.752, 10.745], [7.236, 10.643, 12.806], [6.713, 12.702, 3.241], [12.256, 0.346, 1.622], [4.045, 10.723, 1.355], [4.453, 4.517, 0.017], [1.467, 10.144, 11.552], [2.862, 3.658, 4.72], [5.718, 5.129, 7.092], [7.392, 6.516, 12.502], [7.68, 2.963, 12.022], [12.257, 4.845, 2.134], [2.178, 7.518, 0.159], [6.359, 0.077, 9.816], [8.248, 10.505, 3.977], [10.093, 4.467, 3.833], [6.575, 2.789, 2.548], [12.082, 10.268, 3.366], [11.335, 10.778, 12.6], [12.627, 8.06, 8.626], [11.003, 4.74, 10.373], [9.155, 8.624, 10.138], [8.721, 1.665, 6.218], [7.049, 6.652, 3.558]]}}, "structure_relaxed_by_dft": {"cubic_cell_side_angstrom": 13.523, "positions_angstrom": {"As": [[5.041, 0.621, 13.236], [12.018, 1.98, 8.044], [10.572, 1.999, 13.355], [8.085, 6.416, 10.436], [13.137, 3.817, 9.322], [4.405, 8.533, 6.837], [11.163, 5.801, 0.46], [9.771, 3.162, 8.236], [3.422, 4.166, 7.372], [1.658, 8.971, 5.284], [2.676, 9.724, 8.166], [12.544, 9.062, 0.524], [4.307, 11.452, 8.915], [0.557, 12.068, 10.056], [1.589, 10.58, 3.282], [8.223, 4.553, 2.135], [4.487, 12.369, 6.653], [8.723, 0.368, 0.212], [5.187, 1.911, 11.111], [1.43, 1.587, 12.089], [13.354, 13.151, 12.291], [12.797, 9.408, 5.846], [5.612, 8.557, 12.411], [11.624, 1.055, 11.235], [2.63, 5.189, 1.285], [13.123, 5.122, 7.192], [1.593, 6.393, 9.972], [2.947, 8.477, 10.261], [5.739, 6.814, 9.4], [2.737, 13.25, 9.674], [1.919, 6.149, 7.503], [9.688, 13.081, 10.714], [9.613, 6.685, 4.753], [3.244, 6.138, 3.639], [8.578, 1.732, 9.885], [8.644, 11.946, 7.089], [10.345, 12.257, 1.267], [8.414, 0.894, 2.666], [10.041, 8.458, 7.614], [4.481, 11.977, 12.213], [1.904, 12.271, 6.33], [4.35, 8.655, 1.091]], "Se": [[1.011, 7.093, 3.912], [6.345, 8.845, 8.262], [13.04, 2.921, 6.043], [12.932, 11.679, 6.578], [1.813, 0.764, 7.657], [11.299, 7.663, 2.01], [10.55, 12.032, 8.666], [0.271, 3.651, 12.626], [12.233, 6.961, 12.266], [5.002, 10.424, 5.426], [9.281, 6.206, 7.114], [2.785, 1.165, 0.513], [10.008, 11.473, 5.113], [1.953, 12.862, 4.02]], "Te": [[3.378, 4.488, 10.798], [6.839, 10.908, 12.402], [6.587, 12.564, 2.926], [12.063, 0.736, 1.576], [3.539, 11.13, 1.042], [4.806, 5.286, 13.044], [1.185, 9.994, 11.532], [3.008, 3.791, 4.778], [5.86, 5.228, 7.283], [7.854, 7.258, 12.97], [7.344, 3.157, 11.811], [13.081, 4.124, 1.56], [2.042, 7.562, 0.32], [6.404, 1.004, 8.674], [8.261, 10.432, 3.555], [10.203, 4.269, 3.922], [6.543, 2.723, 2.967], [12.557, 10.714, 2.812], [10.817, 10.728, 12.72], [12.604, 8.264, 8.24], [10.838, 4.625, 10.276], [9.174, 8.732, 10.056], [8.368, 0.915, 6.436], [7.319, 6.7, 3.412]]}}, "run_times": ["a learned potential's quench at 0.5 K/ps in LAMMPS, 4 melts to a run, 4 runs (400 atoms): 6,664 to 7,097 s each on 4 vCPUs (AMD EPYC).", "a learned potential's quench of 6 small cells in LAMMPS (80 atoms): 244 s on 4 vCPUs (AMD EPYC).", "r²SCAN-D3 relaxation, 6 runs (79 to 80 atoms): 168 to 362 s each on 16 vCPUs (AMD EPYC).", "r²SCAN-D3 single point, 6 runs (79 to 80 atoms): 10 to 21 s each on 16 vCPUs (AMD EPYC, Intel Xeon).", "HSE06 single point, 6 runs (79 to 80 atoms): 39 to 60 s each on 16 vCPUs (AMD EPYC, Intel Xeon)."]}